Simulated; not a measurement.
{"subject": "a clean grain boundary", "material": "C (diamond)", "boundary": "Σ21 (111) twist boundary", "method": "Plane-wave PAW DFT in our DFT code, at 0 K, without vibrations or spin–orbit coupling. The cell is a periodic bicrystal of 154 atoms, with two equivalent boundaries about 11 Å apart. r²SCAN relaxed its atoms (to 0.01 eV/Å, from a shaken start in place of the program's test for saddles) and its third vector, with the other two held at r²SCAN's bulk lattice. The boundary's energy is the bicrystal's excess over the perfect crystal, on the same k-points in the plane. The work of separation is the energy to part one boundary into two faces in the same repeat, so it has no plastic work and no larger reconstruction. The faces are as the cut leaves them, and may keep part of the boundary. r²SCAN relaxed the faces on a coarser mesh, and their energy is on the bicrystal's. The values in HSE06 and PBEsol are single points on r²SCAN's structures, scaled evenly to each method's own bulk volume. The bicrystal's mesh has 12 k-points (9 in HSE06), a Gaussian smearing of 0.01 eV is extrapolated to none, and the smooth cutoff's middle is 450 eV in r²SCAN, 390 eV in HSE06 and 450 eV in PBEsol. The search for lower electronic states was on for these energies.", "search": "Potentials only proposed the structures. 4,766 trials, many with annealing, varied the grains' slide and the boundary's number of atoms, in one coincidence cell alone. Most ran on Tersoff's and Kumagai's potentials for silicon, scaled to this lattice, and the learned potential PET-MAD ranked the best. The first two searches, which were independent, did not end on the same energy. r²SCAN relaxed 3 candidates, and this is the lowest that ended soundly, or the simplest within 0.003 J/m² plus 0.7% of it. The cut is the weakest that the potential found among 136 flat and wavy ones, with the two weakest compared in r²SCAN.", "lab_check": "Our energies of semiconductors' boundaries have no lab check, as we found no usable measurement in Si or Ge.", "our_tests": "These are of samples from all our crystals. Of 62 boundaries searched again, about three times as long and from other seeds, 4 fell by 3 to 5% in energy and no other by over 1%. In 30, grains 1.7 times as thick changed the energy by 1.3% on average (at most 6.5%), and the excess volume by 0.03 Å (10% of its mean). Relaxing 13 again, with no symmetry and the program's own tolerances and test for saddles, left 12 within 0.5%, while one grain of the other transformed. On six, VASP's r²SCAN was within 3% of our DFT code's in the work of separation, and in the energy within 4%, or 0.003 J/m² for a twin of 0.02.", "doubts": ["Its work of separation is an upper bound, as a larger repeat or a further search may find a weaker cut.", "Some of these results are doubtful; see the notes after them."], "geometry": {"disorientation_deg": 21.8, "lower_grain's_directions": {"x": "[5-4-1]", "y": "[12-3]"}, "r²SCAN_lattice_constants_A": [3.56, 3.56, 3.56], "in_series": ["twist on (111), at 21.8° (the twist angle)"]}, "boundary_energy_J_m2": {"r²SCAN": 3.447, "HSE06": 3.48, "PBEsol": 3.288}, "work_of_separation_J_m2": {"r²SCAN": 7.02, "HSE06": 7.95, "PBEsol": 7.95}, "agreement": "The methods agree on the sign of the boundary's energy, and span 6% of r²SCAN's value. The methods agree on the sign of the work of separation, and span 13% of r²SCAN's value.", "r²SCAN_plain_faces": {"about": "r²SCAN relaxed the perfect crystal's slab, 14 Å thick or more and in its smallest repeat, at the flat cut on this plane that the potential found weakest. Where the grains' planes differ, it's the mean of their two slabs. The work to those faces is the work of that cleaving less the boundary's energy.", "work_of_cleaving_the_perfect_crystal_J_m2": 9.87, "work_of_separation_to_those_faces_J_m2": 6.43}, "r²SCAN_form": {"about": "A bond joins atoms within 1.93 Å. An atom is disturbed if its nearest shells, of twelve or more atoms, lie, as a root mean square, over a tenth of the shortest bond from their places in either grain. A hole's radius is the distance from its middle to the nearest nucleus. Counts are for one boundary.", "excess_volume_A3_per_A2": 0.14, "repeat_in_coincidence_cells": 1, "repeat's_area_A2": 38.4, "the_boundary's_plane_is": "no mirror or glide plane", "disturbed_atoms_per_nm2": 106.7, "net_bonds_missing_per_nm2": 0.0, "bonds_cut_in_separation_per_nm2": 18.2, "shortest_distances_A": {"bicrystal": {"C–C": 1.44}, "bulk": {"C–C": 1.54}}, "roomiest_hole's_radius_A": {"bicrystal": 1.76, "bulk": 1.54}}, "r²SCAN_sites": {"about": "The 12 most disturbed of the boundary's unlike sites, and then the bulk's.", "columns": ["element", "height_over_the_boundary_A", "in_each_repeat", "bonds", "shortest_bond_A", "mean_bond_A", "voronoi_volume_A3", "bader_charge_e"], "rows": [["C", 0.53, 1, 4, 1.47, 1.54, 5.9, -0.03], ["C", -0.4, 1, 4, 1.52, 1.55, 5.9, 0.0], ["C", -0.5, 1, 4, 1.47, 1.54, 5.9, -0.02], ["C", 0.28, 1, 4, 1.47, 1.53, 5.7, 0.03], ["C", 0.45, 1, 4, 1.44, 1.53, 5.6, 0.0], ["C", -0.22, 1, 4, 1.53, 1.55, 6.1, -0.02], ["C", -0.27, 1, 4, 1.47, 1.55, 5.9, 0.0], ["C", -0.42, 1, 4, 1.44, 1.53, 5.7, 0.0], ["C", 0.26, 1, 4, 1.44, 1.53, 5.8, -0.02], ["C", 0.42, 1, 4, 1.53, 1.55, 5.9, 0.0], ["C", -0.21, 1, 4, 1.44, 1.53, 5.8, -0.01], ["C", 1.84, 1, 4, 1.55, 1.56, 5.9, 0.0], ["C", "bulk", null, 4, 1.54, 1.54, 5.6, 0.0]]}, "band_edges_eV": {"about": "The bicrystal's levels are of its sampled k-points alone, which can miss their extremes by tenths of an eV, and a level within about 0.05 eV of an edge can't be told from it. The grains' edges are the perfect crystal's, aligned by the potentials at the atoms in their middles, and where the grains differ, the edge nearer to midgap is taken, and their offset alone narrows the cell's gap. A level beyond its edge, or a gap wider than the crystal's, comes from that sampling or the thin grains, and means only that no level was found in the gap there.", "r²SCAN": {"gap": 4.63, "the_perfect_crystal's_gap": 4.36, "highest_filled_level_over_the_valence_edge": -0.12, "lowest_empty_level_over_the_conduction_edge": 0.18}, "HSE06": {"gap": 5.61, "the_perfect_crystal's_gap": 5.36, "highest_filled_level_over_the_valence_edge": -0.13, "lowest_empty_level_over_the_conduction_edge": 0.15}, "PBEsol": {"gap": 4.3, "the_perfect_crystal's_gap": 4.04, "highest_filled_level_over_the_valence_edge": -0.11, "lowest_empty_level_over_the_conduction_edge": 0.17}}, "r²SCAN_other_forms": [{"repeat_in_coincidence_cells": 1, "boundary_energy_J_m2": 3.608, "excess_volume_A3_per_A2": 0.15}, {"repeat_in_coincidence_cells": 1, "boundary_energy_J_m2": 3.731, "excess_volume_A3_per_A2": 0.22}], "r²SCAN_structure": {"about": "The relaxed bicrystal, in Cartesian Å. One boundary lies at z = 11.44, and the other at about -1.", "cell": [[5.768, 3.33, 0.0], [-5.768, 3.33, 0.0], [-1.521, -0.25, 22.886]], "atoms": ["C -1.04 4.31 0.80", "C -2.75 2.43 0.80", "C 1.43 3.80 0.80", "C 3.80 3.30 0.84", "C 0.50 6.22 0.90", "C -0.22 1.85 0.91", "C 2.15 1.40 0.91", "C -1.65 1.43 1.32", "C 0.03 3.33 1.32", "C 1.65 5.25 1.32", "C -2.46 3.82 1.33", "C -0.84 5.71 1.38", "C 2.46 2.85 1.39", "C 0.82 0.93 1.52", "C -1.66 1.43 2.89", "C 1.65 5.24 2.89", "C 0.01 3.33 2.89", "C -2.46 3.81 2.90", "C -0.84 5.71 2.92", "C 2.47 2.85 2.92", "C 0.83 0.94 2.99", "C -1.37 2.85 3.40", "C 0.28 4.76 3.41", "C 2.74 4.29 3.42", "C -2.20 5.23 3.43", "C -3.83 3.32 3.44", "C -0.56 0.47 3.44", "C 1.10 2.38 3.45", "C -1.37 2.85 4.96", "C 0.28 4.76 4.96", "C 2.74 4.29 4.97", "C -2.20 5.23 4.97", "C -3.83 3.32 4.97", "C -0.56 0.48 4.98", "C 1.10 2.39 4.98", "C -1.10 4.27 5.47", "C -5.21 2.85 5.47", "C 3.83 3.34 5.48", "C 2.20 1.43 5.48", "C -2.74 2.37 5.49", "C -0.28 1.90 5.49", "C 1.37 3.81 5.49", "C -1.10 4.28 7.00", "C -5.21 2.86 7.01", "C 3.83 3.34 7.02", "C -3.57 4.76 7.02", "C -2.74 2.37 7.04", "C -0.28 1.90 7.04", "C 1.37 3.81 7.05", "C -0.83 5.72 7.47", "C -2.47 3.81 7.53", "C 0.84 0.95 7.53", "C 2.46 2.85 7.56", "C -0.01 3.33 7.56", "C 1.66 5.23 7.56", "C -1.65 1.42 7.56", "C -0.82 5.73 8.93", "C -2.46 3.81 9.06", "C 0.84 0.95 9.07", "C 2.46 2.84 9.12", "C -1.65 1.41 9.14", "C -0.03 3.33 9.14", "C 1.65 5.23 9.14", "C -2.15 5.26 9.54", "C 0.22 4.81 9.54", "C -0.50 0.44 9.55", "C -3.80 3.36 9.61", "C -1.43 2.86 9.65", "C 1.04 2.35 9.65", "C 2.75 4.23 9.65", "C -0.17 5.17 10.95", "C -1.75 5.27 11.02", "C -6.05 3.42 11.05", "C -3.64 3.44 11.18", "C 2.83 4.10 11.20", "C 0.89 2.22 11.22", "C -1.64 2.90 11.23", "C 4.10 3.34 11.68", "C -2.36 4.16 11.71", "C -4.85 4.08 11.72", "C -2.92 2.15 11.75", "C 1.66 3.37 11.86", "C -0.36 2.84 11.89", "C 0.35 4.25 11.97", "C 4.28 3.40 13.25", "C -4.78 3.95 13.29", "C -2.30 4.35 13.29", "C -3.06 2.06 13.31", "C 1.85 3.02 13.36", "C -0.58 2.51 13.37", "C 0.22 4.80 13.38", "C -5.86 2.95 13.76", "C 3.21 2.48 13.80", "C -1.70 1.53 13.80", "C -3.39 3.45 13.83", "C 0.76 2.04 13.87", "C -0.91 3.91 13.90", "C 1.60 4.42 13.91", "C -5.85 2.96 15.35", "C -1.71 1.53 15.37", "C 3.22 2.48 15.37", "C -3.38 3.45 15.38", "C 0.76 2.02 15.40", "C -0.91 3.92 15.41", "C 1.59 4.41 15.42", "C -0.34 1.06 15.89", "C -2.00 2.96 15.89", "C -1.18 5.35 15.90", "C 2.96 3.91 15.90", "C -4.48 2.50 15.90", "C -3.65 4.87 15.90", "C 0.48 3.45 15.91", "C -2.00 2.96 17.43", "C -3.64 4.87 17.44", "C -0.34 1.06 17.44", "C -4.48 2.50 17.44", "C 2.96 3.91 17.44", "C 0.48 3.45 17.44", "C -1.18 5.35 17.45", "C -3.12 2.00 17.92", "C -0.61 2.49 17.93", "C -2.28 4.39 17.94", "C 1.86 2.96 17.96", "C -4.74 3.93 17.97", "C 0.19 4.88 17.97", "C -1.44 0.12 17.99", "C -3.13 1.99 19.43", "C -0.61 2.50 19.43", "C -2.28 4.37 19.47", "C 1.86 2.96 19.51", "C -4.73 3.93 19.54", "C 0.18 4.88 19.54", "C -1.43 0.13 19.57", "C -1.75 1.61 19.95", "C -0.94 3.90 19.97", "C -3.37 3.39 19.98", "C 1.54 4.35 20.02", "C 0.77 2.06 20.04", "C 3.26 2.46 20.05", "C -5.80 3.01 20.09", "C -1.87 2.16 21.37", "C -1.16 3.57 21.45", "C -3.18 3.04 21.48", "C 1.40 4.26 21.59", "C -2.44 5.66 21.62", "C 0.84 2.25 21.63", "C -5.63 3.07 21.65", "C 0.12 3.51 22.10", "C -2.41 4.19 22.12", "C -4.35 2.31 22.13", "C 2.12 2.97 22.16", "C -7.01 2.99 22.29", "C 0.23 1.14 22.31", "C -1.35 1.24 22.39"]}, "notes_on_the_results": {"doubts": ["In its relaxed cleaved cell, one layer has come away from a face as a graphene sheet, and the work of separation includes that change.", "On average its cut runs about 3 Å to one side of the boundary's plane, so one face may keep most or all of the boundary.", "In r²SCAN, HSE06 and PBEsol the cleaved cell is spin-polarised."]}, "run_times": ["search for the boundary's low forms, on Tersoff's potential for silicon (in LAMMPS) and the learned potential PET-MAD, 2 runs: 1,653 to 2,050 s each on 16 vCPUs (AMD EPYC).", "search for the boundary's low forms, on Kumagai's potential for silicon (in LAMMPS) and the learned potential PET-MAD, 2 runs: 1,561 to 2,029 s each on 16 vCPUs (AMD EPYC).", "r²SCAN relaxation of the bulk, in our DFT code (2 atoms): 4 s on 16 vCPUs (AMD EPYC).", "r²SCAN relaxation of one form of the boundary, with single points of it and of the perfect crystal, in our DFT code, 3 runs (154 to 168 atoms): 58 to 174 s each on 16 vCPUs (AMD EPYC, Intel Xeon).", "r²SCAN single points of the bicrystal and the perfect crystal, in our DFT code (154 atoms): 349 s on 16 vCPUs (Intel Xeon).", "search for the weakest cut, on the learned potential PET-MAD (154 atoms): 315 s on 16 vCPUs (AMD EPYC).", "r²SCAN relaxation and single point of the cleaved cell, in our DFT code, 2 runs (154 atoms): 658 to 907 s each on 32 vCPUs (AMD EPYC).", "HSE06 relaxation of the bulk, in our DFT code (2 atoms): 16 s on 16 vCPUs (AMD EPYC).", "HSE06 single points of the bicrystal and the perfect crystal, in our DFT code (154 atoms): 35 s on one H100.", "HSE06 single point of the cleaved cell, in our DFT code (154 atoms): 90 s on one H100.", "PBEsol relaxation of the bulk, in our DFT code (2 atoms): 5 s on 16 vCPUs (AMD EPYC).", "PBEsol single points of the bicrystal and the perfect crystal, in our DFT code (154 atoms): 9 s on one H100.", "PBEsol single point of the cleaved cell, in our DFT code (154 atoms): 18 s on one H100.", "r²SCAN single points of the bicrystal and the perfect crystal, in our DFT code, 2 runs (154 to 168 atoms): 12 s each on one H100.", "search for the perfect crystal's weakest flat cut, on the learned potential PET-MAD (14 atoms): 19 s on 8 vCPUs (Intel Xeon).", "r²SCAN relaxation and single point of the cleaved cell, in our DFT code (14 atoms): 74 s on 8 vCPUs (AMD EPYC)."]}